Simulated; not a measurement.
{"material": "amorphous Si₈₅Y₁₅ oxynitride with 26% N", "family": "silicate, aluminate and oxynitride glasses", "design": {"Al": 0, "Mg": 0, "Sr": 0, "La": 0, "Y": 15, "Sc": 0, "Ta": 0, "Ti": 0, "nitrogen": 26}, "nominal_atomic_percent": {"Si": 31.44, "Y": 5.55, "O": 46.63, "N": 16.38}, "method": "One small cell of this glass, which a learned potential quenched from the melt. r²SCAN in the DFT code relaxed the atoms without spin, in a cell whose volume the potential had set, and HSE06 was run on the result. A gap lies between a cell's highest filled and lowest empty levels at Γ, so tail and defect states count. The formation energy is from the elements' crystals and O₂ and N₂ molecules, with no correction. The quench is many orders of magnitude faster than any real melt's, and the glass has no hydrogen or pores, so a deposited film may be denser or lighter. This composition may crystallise, unmix or lose nitrogen when it is really melted.", "check_against_measurements": "None of these values has been checked against measurements.", "atoms_in_the_cell": {"N": 13, "O": 38, "Si": 25, "Y": 5}, "shows_crystalline_order": false, "formation_energy_ev_per_atom": -2.524, "r2scan_gap_ev": 3.582, "hse06_gap_ev": 4.519, "relaxation": {"converged": true, "steps": 8, "energy_change_ev": -0.106, "largest_force_left_ev_per_angstrom": 0.034}, "structure_from_the_learned_potential": {"cubic_cell_side_angstrom": 10.271, "positions_angstrom": {"N": [[5.321, 4.124, 0.792], [8.885, 5.958, 7.551], [1.076, 9.833, 1.697], [3.532, 4.031, 5.891], [3.881, 3.843, 3.297], [6.623, 4.617, 3.658], [7.489, 6.75, 5.246], [3.643, 4.344, 8.744], [2.937, 1.71, 1.752], [2.782, 2.109, 7.246], [0.562, 5.825, 9.38], [4.596, 6.453, 4.354], [5.475, 8.934, 8.746]], "O": [[9.559, 5.06, 4.038], [7.886, 8.294, 7.567], [4.856, 6.461, 9.904], [0.493, 7.875, 3.567], [8.75, 8.531, 1.844], [6.117, 6.395, 7.734], [3.565, 9.633, 0.427], [9.236, 3.697, 8.791], [2.81, 5.35, 0.864], [6.68, 7.101, 2.648], [7.473, 0.569, 8.213], [1.74, 1.004, 9.683], [1.21, 7.423, 1.0], [2.864, 8.283, 5.444], [4.912, 9.305, 4.104], [1.092, 4.3, 7.179], [5.393, 1.084, 10.183], [3.474, 7.329, 7.774], [5.975, 2.28, 2.251], [0.445, 5.083, 1.761], [9.558, 9.719, 9.939], [8.832, 0.802, 1.804], [1.14, 3.201, 3.423], [2.611, 1.737, 4.58], [3.003, 8.12, 2.833], [1.912, 5.529, 4.168], [7.782, 6.882, 0.134], [8.476, 2.81, 3.163], [8.552, 3.404, 5.668], [2.428, 9.76, 7.608], [0.83, 7.781, 7.051], [9.625, 0.789, 4.419], [7.071, 0.559, 3.94], [0.297, 1.194, 7.544], [5.02, 1.505, 5.388], [7.339, 2.788, 10.152], [6.234, 9.031, 0.987], [6.22, 9.65, 6.212]], "Si": [[2.686, 2.536, 3.095], [1.467, 8.303, 2.375], [4.921, 7.31, 8.517], [1.841, 0.931, 8.057], [2.368, 0.453, 0.877], [5.937, 2.439, 0.612], [2.762, 3.885, 7.47], [7.321, 7.867, 1.379], [6.748, 9.536, 7.715], [8.477, 1.188, 3.38], [3.634, 2.271, 5.75], [9.678, 9.769, 1.3], [5.814, 0.153, 4.866], [5.447, 3.806, 2.595], [2.386, 8.27, 6.984], [8.169, 3.995, 4.224], [4.069, 4.992, 10.174], [5.133, 9.737, 10.268], [6.357, 6.305, 4.046], [3.874, 8.047, 4.189], [7.522, 6.757, 6.906], [0.737, 4.758, 3.29], [10.13, 4.899, 8.181], [1.291, 5.849, 0.586], [3.529, 5.042, 4.489]], "Y": [[9.722, 7.731, 8.973], [0.186, 2.268, 5.632], [7.316, 4.93, 9.495], [9.897, 7.043, 5.219], [8.985, 1.552, 9.237]]}}, "structure_relaxed_by_dft": {"cubic_cell_side_angstrom": 10.271, "positions_angstrom": {"N": [[5.292, 4.11, 0.797], [8.894, 5.963, 7.579], [1.065, 9.844, 1.697], [3.518, 4.017, 5.892], [3.888, 3.844, 3.304], [6.627, 4.623, 3.676], [7.496, 6.758, 5.265], [3.579, 4.307, 8.765], [2.928, 1.741, 1.713], [2.738, 2.081, 7.21], [0.565, 5.802, 9.386], [4.598, 6.47, 4.366], [5.498, 8.923, 8.765]], "O": [[9.571, 5.072, 4.05], [7.901, 8.305, 7.563], [4.827, 6.446, 9.892], [0.497, 7.855, 3.526], [8.742, 8.549, 1.872], [6.138, 6.398, 7.75], [3.561, 9.641, 0.417], [9.213, 3.7, 8.81], [2.812, 5.355, 0.885], [6.692, 7.099, 2.673], [7.446, 0.591, 8.18], [1.721, 1.009, 9.679], [1.215, 7.439, 0.952], [2.874, 8.358, 5.416], [4.925, 9.316, 4.064], [1.062, 4.25, 7.194], [5.41, 1.073, 10.201], [3.517, 7.328, 7.718], [5.981, 2.289, 2.257], [0.451, 5.115, 1.771], [9.517, 9.733, 9.953], [8.819, 0.819, 1.793], [1.153, 3.221, 3.438], [2.622, 1.711, 4.549], [3.01, 8.123, 2.81], [1.928, 5.554, 4.175], [7.771, 6.886, 0.166], [8.471, 2.827, 3.152], [8.584, 3.383, 5.659], [2.415, 9.727, 7.659], [0.873, 7.743, 7.002], [9.645, 0.792, 4.378], [7.091, 0.564, 3.969], [0.274, 1.15, 7.56], [5.025, 1.5, 5.394], [7.317, 2.797, 10.164], [6.222, 9.033, 1.024], [6.191, 9.611, 6.207]], "Si": [[2.69, 2.54, 3.079], [1.475, 8.308, 2.335], [4.931, 7.305, 8.522], [1.821, 0.909, 8.061], [2.361, 0.469, 0.861], [5.921, 2.436, 0.622], [2.742, 3.85, 7.468], [7.32, 7.877, 1.405], [6.748, 9.534, 7.714], [8.473, 1.209, 3.369], [3.622, 2.255, 5.733], [9.659, 9.779, 1.303], [5.814, 0.151, 4.867], [5.451, 3.808, 2.6], [2.416, 8.274, 6.96], [8.183, 3.992, 4.233], [4.043, 4.973, 10.169], [5.138, 9.734, 0.015], [6.359, 6.311, 4.07], [3.879, 8.072, 4.169], [7.539, 6.766, 6.931], [0.748, 4.778, 3.296], [10.129, 4.879, 8.189], [1.304, 5.85, 0.587], [3.532, 5.042, 4.5]], "Y": [[9.767, 7.728, 8.979], [0.239, 2.241, 5.62], [7.339, 4.931, 9.515], [9.899, 7.081, 5.201], [8.958, 1.538, 9.239]]}}, "run_times": ["a learned potential's quench at 7 K/ps in LAMMPS, 4 melts to a run, 4 runs (400 to 403 atoms): 3,971 to 4,975 s each on 4 vCPUs (AMD EPYC).", "a learned potential's quench of 6 small cells in LAMMPS (81 atoms): 216 s on 4 vCPUs (AMD EPYC).", "r²SCAN relaxation, 6 runs (76 to 81 atoms): 18 to 148 s each on 16 vCPUs (AMD EPYC, Intel Xeon).", "r²SCAN single point, 6 runs (76 to 81 atoms): 6 to 14 s each on 16 vCPUs (AMD EPYC, Intel Xeon).", "HSE06 single point, 6 runs (76 to 81 atoms): 11 to 22 s each on 16 vCPUs (AMD EPYC)."]}